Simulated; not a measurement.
{"property": "energy of slip along a plane", "host": "PdGe", "host_structure": "MnP-type", "slip": "slip by [0 1 0] on (0 0 1)", "series": ["The slip by [0 1 0] on (0 0 1) in MnP-type crystals", "Slip in MnP-type PdGe"], "definition": "It's the generalised stacking-fault energy: the excess over the perfect crystal, for each unit of area, as the crystal above a plane slips on that below. Its highest value is the unstable fault energy, and isn't a dislocation's Peierls barrier. On the straight path the atoms and the cell relax only along the normal. Its second half mirrors its first. On the free path they also relax sideways, at right angles to the vector. No atom relaxes along the vector, and the plane keeps its smallest cell, so a lower route may exist. This slip was chosen for its wide gap and short vector, and needn't be one that the crystal uses. Where the plane has unlike gaps between its layers of atoms, the curve is for one of them, which the structure shows.", "method": "r²SCAN, with plane waves and PAW, in a leaning periodic cell of 32 atoms with no vacuum, and one slip plane in its 25 Å. The learned potential PET-MAD mapped 143 shifts, up to 1.2 Å to either side of the straight path, in each of 3 gaps between atomic planes, and chose the gap. Its lowest route gave the free path's starts. The plane waves faded out smoothly about a cutoff of 390 eV, with Gaussian smearing of 0.2 eV, and energies are taken to zero width. It was relaxed on 9×6×1 (generalised) k-points, and its energy is on 16×10×2 (generalised). The DFT code's search for lower electronic states ran on each final structure, on the coarser mesh, and included magnetic ones. PBEsol, RPBE and LDA repeated the highest points as single points on r²SCAN's structures, at 360, 360 and 360 eV. The structures were scaled by 0.994 for PBEsol, 1.018 for RPBE and 0.986 for LDA, which brings the pure host to that functional's own volume. There is no spin–orbit coupling, and no vibration or temperature. Neighbours are listed out to 3.04 Å, or to 1.22 times the nearest one's distance if that is more.", "known_errors": "The energy of slip hasn't been checked against measurements. Cells half as long again moved six curves' tops by 0.3% on average. A search on a wider grid, with about four times the points, found no lower unbroken path for any of 20 curves drawn at random.", "geometry_r2SCAN": {"vector_in_the_printed_cells_ang": [-3.563, 0.0, 0.0], "its_length_ang": 3.563, "gap_between_the_atomic_planes_ang": 0.979}, "straight_path": {"highest_energy_mJ_per_m2": {"r2SCAN": 1170, "PBEsol": 1220, "RPBE": 975, "LDA": 1290}, "agreement": "The methods agree on the sign. They span 315, or 27% of their mean size.", "its_share_of_the_vector": 0.5, "steepest_slope_r2SCAN_GPa": 11.33, "curve_r2SCAN": {"share_of_the_vector": [0.083, 0.167, 0.25, 0.333, 0.417, 0.5], "energy_mJ_per_m2": [87.3, 328, 655, 943, 1114, 1170], "restoring_stress_GPa": [5.72, 10.03, 11.07, 7.93, 3.69, 0.0], "expansion_along_the_normal_ang": [0.02, 0.07, 0.16, 0.28, 0.38, 0.42], "shortest_distance_across_the_plane_ang": ["Pd–Ge 2.52", "Pd–Ge 2.60", "Ge–Ge 2.54", "Ge–Ge 2.52", "Ge–Ge 2.54", "Ge–Ge 2.56"]}, "at_the_highest_point_r2SCAN": {"on_the_coarser_mesh_mJ_per_m2": 1112, "nearest_inequivalent_atoms": [{"element": "Pd", "height_ang": -4.58, "neighbours_ang": "2 Ge at 2.526, 1 Ge at 2.542, 1 Ge at 2.616, 2 Ge at 2.641, 2 Pd at 2.947, 2 Pd at 2.967", "bader_charge_e": -0.35}, {"element": "Ge", "height_ang": -3.82, "neighbours_ang": "1 Pd at 2.426, 2 Pd at 2.547, 1 Pd at 2.621, 2 Pd at 2.641, 2 Ge at 2.959", "bader_charge_e": 0.41}, {"element": "Ge", "height_ang": -2.82, "neighbours_ang": "2 Pd at 2.513, 1 Pd at 2.542, 2 Pd at 2.596, 1 Pd at 2.677, 2 Ge at 2.959", "bader_charge_e": 0.35}, {"element": "Pd", "height_ang": -2.23, "neighbours_ang": "1 Ge at 2.426, 2 Ge at 2.590, 2 Ge at 2.596, 2 Pd at 2.947, 2 Pd at 2.996", "bader_charge_e": -0.33}, {"element": "Pd", "height_ang": -1.42, "neighbours_ang": "2 Ge at 2.513, 1 Ge at 2.621, 2 Ge at 2.630, 1 Pd at 2.841, 2 Pd at 2.996", "bader_charge_e": -0.35}, {"element": "Ge", "height_ang": -0.7, "neighbours_ang": "1 Ge at 2.556, 2 Pd at 2.590, 2 Pd at 2.630", "bader_charge_e": 0.25}], "cell_ang": [[3.563, 0.0, 0.0], [0.0, 5.767, 0.0], [-1.782, 0.0, 25.541]], "atoms_ang": ["Ge 2.673 1.069 0.309", "Pd 0.891 2.865 1.021", "Pd 0.891 5.749 1.758", "Ge 2.673 3.953 2.471", "Ge 0.891 1.814 3.454", "Pd 2.673 0.019 4.154", "Pd 2.673 2.902 4.902", "Ge 0.891 4.698 5.615", "Ge 2.673 1.069 6.589", "Pd 0.891 2.865 7.311", "Pd 0.891 5.749 8.011", "Ge 2.673 3.953 8.770", "Ge 0.891 1.814 9.773", "Pd 2.673 0.019 10.359", "Pd 2.673 2.902 11.171", "Ge 0.891 4.698 11.892", "Ge 0.891 1.069 13.291", "Pd -0.891 2.865 14.012", "Pd -0.891 5.749 14.825", "Ge 0.891 3.953 15.410", "Ge -0.891 1.814 16.414", "Pd 0.891 0.019 17.173", "Pd 0.891 2.902 17.872", "Ge -0.891 4.698 18.594", "Ge 0.891 1.069 19.568", "Pd -0.891 2.865 20.281", "Pd -0.891 5.749 21.030", "Ge 0.891 3.953 21.729", "Ge -0.891 1.814 22.712", "Pd 0.891 0.019 23.426", "Pd 0.891 2.902 24.162", "Ge -0.891 4.698 24.875"]}}, "free_path": {"highest_energy_mJ_per_m2": {"r2SCAN": 1006, "PBEsol": 948, "RPBE": 772, "LDA": 1018}, "agreement": "The methods agree on the sign. They span 246, or 26% of their mean size.", "its_share_of_the_vector": 0.5, "curve_r2SCAN": {"share_of_the_vector": [0.083, 0.167, 0.25, 0.333, 0.417, 0.48, 0.5, 0.583, 0.667, 0.75, 0.833, 0.917], "energy_mJ_per_m2": [86.3, 310, 583, 835, 985, 1001, 1006, 985, 835, 583, 310, 86.3], "restoring_stress_GPa": [5.47, 8.79, 9.15, 7.55, 2.46, -0.01, 0.0, -2.46, -7.55, -9.15, -8.79, -5.47], "expansion_along_the_normal_ang": [0.03, 0.09, 0.17, 0.24, 0.26, 0.24, 0.24, 0.26, 0.24, 0.17, 0.09, 0.03], "move_to_the_side_ang": [-0.01, -0.06, -0.17, -0.39, -0.77, -0.95, -0.96, -0.77, -0.39, -0.17, -0.06, -0.01], "shortest_distance_across_the_plane_ang": ["Ge–Pd 2.51", "Pd–Ge 2.55", "Pd–Ge 2.60", "Ge–Pd 2.66", "Ge–Pd 2.63", "Ge–Pd 2.66", "Ge–Pd 2.70", "Ge–Pd 2.63", "Ge–Pd 2.66", "Pd–Ge 2.60", "Pd–Ge 2.55", "Ge–Pd 2.51"]}, "at_the_highest_point_r2SCAN": {"on_the_coarser_mesh_mJ_per_m2": 968, "nearest_inequivalent_atoms": [{"element": "Pd", "height_ang": -4.49, "neighbours_ang": "1 Ge at 2.515, 2 Ge at 2.532, 1 Ge at 2.617, 2 Ge at 2.653, 3 Pd at 2.970, 1 Pd at 2.973", "bader_charge_e": -0.34}, {"element": "Ge", "height_ang": -3.73, "neighbours_ang": "1 Pd at 2.447, 2 Pd at 2.548, 1 Pd at 2.625, 2 Pd at 2.653, 2 Ge at 2.959", "bader_charge_e": 0.38}, {"element": "Ge", "height_ang": -2.74, "neighbours_ang": "1 Pd at 2.515, 2 Pd at 2.544, 2 Pd at 2.596, 1 Pd at 2.685, 2 Ge at 2.959", "bader_charge_e": 0.36}, {"element": "Pd", "height_ang": -2.11, "neighbours_ang": "1 Ge at 2.447, 2 Ge at 2.596, 2 Ge at 2.607, 2 Pd at 2.971, 1 Pd at 2.978, 1 Pd at 3.007", "bader_charge_e": -0.29}, {"element": "Pd", "height_ang": -1.31, "neighbours_ang": "2 Ge at 2.544, 1 Ge at 2.625, 2 Ge at 2.705, 1 Pd at 2.784, 2 Ge at 2.789, 1 Pd at 2.978, 1 Pd at 3.007", "bader_charge_e": -0.4}, {"element": "Ge", "height_ang": -0.44, "neighbours_ang": "2 Pd at 2.607, 2 Pd at 2.704, 2 Pd at 2.789, 1 Ge at 2.907, 1 Ge at 3.122", "bader_charge_e": 0.27}], "cell_ang": [[3.563, 0.0, 0.0], [0.0, 5.767, 0.0], [-1.782, 0.961, 25.364]], "atoms_ang": ["Ge 2.673 1.090 0.373", "Pd 0.891 2.884 1.084", "Pd 0.891 5.769 1.823", "Ge 2.673 3.972 2.534", "Ge 0.891 1.832 3.517", "Pd 2.673 5.805 4.218", "Pd 2.673 2.923 4.963", "Ge 0.891 4.718 5.679", "Ge 2.673 1.090 6.651", "Pd 0.891 2.882 7.366", "Pd 0.891 5.763 8.078", "Ge 2.673 3.952 8.841", "Ge 0.891 1.804 9.825", "Pd 2.673 5.791 10.455", "Pd 2.673 2.923 11.255", "Ge 0.891 4.882 12.128", "Ge 0.891 1.886 13.007", "Pd -0.891 3.848 13.881", "Pd -0.891 0.980 14.681", "Ge 0.891 4.967 15.311", "Ge -0.891 2.818 16.295", "Pd 0.891 1.008 17.059", "Pd 0.891 3.888 17.770", "Ge -0.891 5.680 18.485", "Ge 0.891 2.053 19.457", "Pd -0.891 3.848 20.173", "Pd -0.891 0.966 20.918", "Ge 0.891 4.939 21.619", "Ge -0.891 2.798 22.603", "Pd 0.891 1.002 23.313", "Pd 0.891 3.886 24.052", "Ge -0.891 5.681 24.763"]}}, "perfect_crystal_r2SCAN": {"space_group": "Pnma (62)", "unstrained_cell_to_which_the_indices_refer": {"a_ang": 5.767, "b_ang": 3.563, "c_ang": 6.281, "alpha": 90.0, "beta": 90.0, "gamma": 90.0}, "bulk_modulus_at_fixed_shape_and_sites_GPa": 146, "atoms": [{"element": "Ge", "neighbours_ang": "1 Pd at 2.493, 2 Pd at 2.542, 2 Pd at 2.628, 1 Pd at 2.646, 2 Ge at 2.951", "bader_charge_e": 0.36}, {"element": "Pd", "neighbours_ang": "1 Ge at 2.493, 2 Ge at 2.542, 2 Ge at 2.628, 1 Ge at 2.646, 2 Pd at 2.977, 2 Pd at 2.991", "bader_charge_e": -0.36}]}, "run_times": ["r²SCAN relaxation of the perfect crystal, in the DFT code (8 atoms): 119 s on 8 vCPUs (AMD EPYC).", "a search of paths of slip on the learned potential PET-MAD (16 atoms): 47 s on 16 vCPUs (Intel Xeon).", "r²SCAN single points of the perfect crystal, in the DFT code (32 atoms): 155 s on 8 vCPUs (AMD EPYC).", "r²SCAN relaxations and single points along a slip, in the DFT code, 19 runs (32 atoms): 138 to 348 s each on 16 vCPUs (AMD EPYC).", "PBEsol search for the perfect crystal's volume, in the DFT code (8 atoms): 26 s on 8 vCPUs (AMD EPYC).", "PBEsol single points on r²SCAN's structures, in the DFT code (32 atoms): 755 s on 16 vCPUs (Intel Xeon).", "RPBE search for the perfect crystal's volume, in the DFT code (8 atoms): 37 s on 8 vCPUs (AMD EPYC).", "RPBE single points on r²SCAN's structures, in the DFT code (32 atoms): 306 s on 16 vCPUs (AMD EPYC).", "LDA search for the perfect crystal's volume, in the DFT code (8 atoms): 28 s on 8 vCPUs (AMD EPYC).", "LDA single points on r²SCAN's structures, in the DFT code (32 atoms): 680 s on 16 vCPUs (Intel Xeon)."]}